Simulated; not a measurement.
{"formula": "Ti2NbIn", "space_group": "Cmcm", "property": "plasma frequency and Fermi velocity", "method": {"name": "r²SCAN", "program": "The DFT code and BoltzTraP2 26.3.1", "known_error": "In our tests on 28 metals, its plasma frequencies missed the measured ones by 13% in the median and were mostly too high, most of all in the magnets Fe and FeSn, at 1.7 and 2.6 times the measured."}, "notes": ["BoltzTraP2 interpolated the bands from 625 irreducible k-points. The sums over the Fermi surface are at 300 K, without spin–orbit coupling. The plasma frequency is Drude's, unscreened. All electrons are taken to have one mean free path λ, which isn't calculated. Correlations that make electrons heavier are left out."], "structure": {"cell": {"a": 6.246, "b": 9.726, "c": 4.766}, "sites": [["Ti", "8g", 0.2508, 0.0987, 0.25], ["Nb", "4c", 0, 0.8672, 0.25], ["In", "4c", 0, 0.3425, 0.25]], "relaxed_in": "r²SCAN", "starting_structure": "a guess, made by putting other elements into another crystal's structure, and relaxing or resizing it with learned potentials"}, "values": {"plasma_frequency_eV": 2.76, "rms_fermi_velocity_1e5_m_per_s": 2.33, "resistivity_times_mean_free_path_1e-16_ohm_m2": 16.7, "lowest_plasma_frequency_eV": 2.56, "highest_plasma_frequency_eV": 2.96, "resistivity_times_mean_free_path_along_best_axis_1e-16_ohm_m2": 14.2, "resistivity_times_mean_free_path_along_worst_axis_1e-16_ohm_m2": 19.2}, "ground_state": {"method": "r²SCAN", "program": "dft", "energy_above_hull_meV_per_atom": 0, "magnetic_order": "none"}, "notes_on_the_results": {"notes": ["The plasma frequency is 2.96 eV along a, 2.74 along b and 2.56 along c, with a root mean square of 2.76. On their own k-mesh, these sums have 0.97 states per eV and atom at the Fermi level.", "The resistivity times λ is 14.2 × 10⁻¹⁶ Ω m² along a, 17.4 along b and 19.2 along c, with a harmonic mean of 16.7."]}, "run_times": {"this_property": ["r²SCAN single point with band energies (8 atoms, 336 k-points, bands at 97 k-points): 22 s on 4 vCPUs (Intel Xeon).", "r²SCAN single point with band energies, 4 runs (8 atoms, 336 k-points): from 11 s (bands at 258 k-points) to 14 s (bands at 320 k-points) on 16 vCPUs (AMD EPYC), summing to 50 s.", "BoltzTraP2, band interpolation and Boltzmann transport, 3 runs (8 atoms, 7 bands): from 4 s (97 irreducible k-points) to 5 s (625 irreducible k-points) on 4 vCPUs (AMD EPYC), summing to 13 s.", "Together these used 16 vCPU-minutes."]}}